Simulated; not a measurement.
{"material": "Pnma Ca₃SiO(100) on C2/c Y₂SiO₅(20-1)", "family": "junctions of semiconductors and insulators", "design": {"substrate": "Y2SiO5", "film": "Ca3SiO", "fit": 1}, "method": "One abrupt interface between two stoichiometric slabs in vacuum, at 0 K, with the film strained to the substrate. Indices are on the axes of each space group's standard setting. Each crystal was relaxed beforehand in r²SCAN+rVV10 in VASP. The learned potential PET-MAD ranked its faces and endings, and with D3 chose the arrangement, and but for magnetic metals and some other magnets set the film's thinning and inner displacements and each slab's far face, which DFT holds as they are. r²SCAN+rVV10 in our DFT code (PAW, 480 eV, dipole correction) relaxed up to 6 Å on each side of the interface, and the same atoms of each slab alone, for up to three pairs of endings. The values are those of the pair with the highest work of separation less the cost of its two cuts, which is the potential's less what the bare slabs gain in DFT. Band edges are those of the unstrained bulk crystals in HSE06, plus any spin–orbit shift from r²SCAN in VASP, lined up by the atoms' potentials in each slab's middle, and followed to the interface along any field there.", "check_against_measurements": {"summary": "The valence offsets were compared with published measurements on 103 pairs, whatever face was measured, and the conduction offsets on 40, many of them derived from measured gaps. They were 0.91 and 0.93 eV off (root mean square). Half of the valence offsets were within 0.38 eV, but 19 missed by over 1 eV, and the worst by 3.9 eV. Sorted afterwards, those with a face that is said to be made neutral by a partly filled plane, or with a warning of a field, did no better than predicting no change, and those with a gap of over 6 eV were about 1.2 eV off. The work and the dipole are unchecked. About a fifth of the library was added after this comparison: most of its magnets, ordered alloys and semimetals, every crystal of over 24 atoms, and those with Pr, Nd or a noble gas.", "properties": {"valence offset": {"bar": "missed, with a mean error in a change of 0.92 eV, against a bar of 0.35 and 1.76 for predicting no change", "least_change_taken_as_resolved": "0.95 eV"}, "conduction offset": {"bar": "missed, with a mean error in a change of 0.70 eV, against a bar of 0.35 and 1.42 for predicting no change", "least_change_taken_as_resolved": "0.95 eV"}}}, "known_limit": "Our DFT code often warns that a k-mesh, which is shifted off Γ, lacks the crystal's symmetry. For 107 bulk crystals with that warning, the HSE06 gaps were within 0.1 eV of VASP's. Its effect on the slabs is untested.", "warnings": ["Only those faces of Y₂SiO₅ that have small cells were tried, so it may have one of lower energy.", "Nothing tests how far the two crystals would react in time, or whether this interface could be grown. Other faces, endings or oxygen contents can give very different values."], "caution": "Some of these results are doubtful; see the notes after them.", "substrate": {"formula": "Y2SiO5", "space_group": "C2/c", "lattice_lengths_A": [14.412, 6.704, 10.377], "face": "(20-1)", "cells_in_the_ending": 1, "outer_planes_before_relaxing": "O, YO at 1.0 Å, YSiO₂ at 1.5 Å, O at 1.6 Å", "on_the_relaxed_bare_face": "each element's outermost atom lies at a depth of 0.0 Å for O, 0.9 Å for Y and 1.1 Å for Si", "hse06_gap_eV": 6.56, "r2scan_rvv10_gap_without_spin_orbit_coupling_eV": 5.42, "spin_orbit_coupling_included": true, "bare_ionisation_energy_eV": 7.45, "bare_electron_affinity_eV": 0.89}, "film": {"formula": "Ca3SiO", "space_group": "Pnma", "lattice_lengths_A": [6.632, 9.374, 6.652], "face": "(100)", "cells_in_the_ending": 1, "outer_planes_before_relaxing": "Ca₂, Ca₂Si₂O₂ at 1.7 Å (the cut goes through a plane of Ca₄, and leaves it partly filled, with Ca₂)", "on_the_relaxed_bare_face": "each element's outermost atom lies at a depth of 0.0 Å for Ca, 1.2 Å for O and 1.5 Å for Si", "note": "The lattice lengths are the unstrained crystal's, and the bare levels the strained film's.", "hse06_gap_eV": 0.55, "r2scan_rvv10_gap_without_spin_orbit_coupling_eV": 0.27, "spin_orbit_coupling_included": false, "bare_ionisation_energy_eV": 1.84, "bare_electron_affinity_eV": 1.29}, "fit": "2 cells of Ca₃SiO(100) on 2 of Y₂SiO₅(20-1), with [001] along [010], in 119.8 Å² and 332 atoms; the film is strained by +0.8% and −4.7% in the plane and +1.0% along its normal", "values": {"valence_offset_eV": 5.9, "conduction_offset_eV": -0.1, "work_of_separation_J_per_m2": 1.13, "shortest_distance_across_A": 2.28, "interface_dipole_eV": 0.3, "alignment": "between types I and II, as the two conduction edges are nearly level"}, "standard_errors": {"work_of_separation_J_per_m2": 0.02, "valence_offset_eV": 0.02, "conduction_offset_eV": 0.02, "interface_dipole_eV": 0.01, "shortest_distance_across_A": 0.02}, "definitions": {"valence_offset_eV": "The film's valence edge less the substrate's.", "conduction_offset_eV": "The film's conduction edge less the substrate's.", "work_of_separation_J_per_m2": "The energy to part the interface into two relaxed slabs, with the film still strained.", "shortest_distance_across_A": "The shortest distance between an atom of the substrate and one of the film.", "interface_dipole_eV": "How far joining raises the film's levels against the substrate's, from where a common vacuum level puts them.", "standard_errors": "Rough allowances for tied endings, a field in a slab, charge in r²SCAN's bands or a semimetal's gap on the k-mesh. They aren't statistical, and leave out the method's own error."}, "search": ["the learned potential PET-MAD, with D3's dispersion, relaxed 64 placings of 3 pairs of endings, and has a work of separation of 1.30 J/m² for this one", "Y₂SiO₅ ends, before relaxing and in one cell of its face, in O, YO at 1.0 Å, YSiO₂ at 1.5 Å, O at 1.6 Å", "Ca₃SiO ends, before relaxing and in one cell of its face, in Ca₂, Ca₂Si₂O₂ at 1.7 Å (the cut goes through a plane of Ca₄, and leaves it partly filled, with Ca₂)"], "other_endings": ["in the same DFT with Ca₃SiO ending in Ca₂, Ca₂Si₂O₂ at 1.6 Å (the cut goes through a plane of Ca₄, and leaves it partly filled, with Ca₂), which ranks 0.00 J/m² behind: valence offset +5.87 eV, conduction offset −0.14 eV, dipole +0.31 eV and work of separation 1.10 J/m², with a bare ionisation energy of 1.89 eV for Ca₃SiO and Ca–O nearest across (its joined cell's furthest atom, of Ca, moved 3.01 Å; less sure, for a field in a slab, states deep in a bare slab's gap and a rearranged joined cell)", "in the same DFT with Ca₃SiO ending in another arrangement of the same planes, which ranks 0.27 J/m² behind: valence offset +5.56 eV, conduction offset −0.45 eV, dipole +0.00 eV and work of separation 0.84 J/m², with a bare ionisation energy of 1.89 eV for Ca₃SiO and Ca–O nearest across (its joined cell's furthest atom, of O, moved 1.51 Å; less sure, for next to no gap in the joined cell, states deep in a bare slab's gap and a rearranged joined cell)", "another pair of endings ties with the first, in this ranking or in the potential's alone, so its values could have come first"], "bonding": "shortest distance across 2.28 Å (Ca–O, the film's atom first); contacts within 1.17 times their covalent radii and 0.7 Å of both atoms' shortest: Ca–O 10.0 per nm² at 2.28–2.66 Å, Ca–Si 0.8 per nm² at 3.04 Å, Si–Y 1.7 per nm² at 3.42–3.51 Å, Ca–Y 2.5 per nm² at 3.60–4.10 Å", "structure": {"cell_A": [[6.704, 0.0, 0.0], [0.0, 17.875, 0.0], [0.0, 0.0, 57.6]], "symbols": "O O Y O Si Y O O O O Y Si O Y O O O O Y O Si Y O O O O Y Si O Y O O O O Y O Si Y O O O O Y Si O Y O O O O Y O Si Y O O O O Y Si O Y O O O O Y O Si Y O O O O Y Si O Y O O O O Y O Si Y O O O O Y Si O Y O O O O Y O Si Y O O O O Y Si O Y O O O O Y O Si Y O O O O Y Si O Y O O O O Y O Si Y O O O O Y Si O Y O O O O Y O Si Y O O O O Y Si O Y O O O O Y O Si Y O O O O Y Si O Y O O O O Y O Si Y O O O O Y Si O Y O O Ca Ca Si Ca O O Ca Si Ca Ca Ca Ca Si Ca O O Ca Si Ca Ca Ca Ca Si Ca O O Ca Si Ca Ca Ca Ca Si Ca O O Ca Si Ca Ca Ca Ca Si Ca O O Ca Si Ca Ca Ca Ca Si Ca O O Ca Si Ca Ca Ca Ca Si Ca O O Ca Si Ca Ca Ca Ca Si Ca O O Ca Si Ca Ca Ca Ca Si Ca O O Ca Si Ca Ca Ca Ca Si Ca O O Ca Si Ca Ca Ca Ca Si Ca O O Ca Si Ca Ca Ca Ca Si Ca O O Ca Si Ca Ca Ca Ca Si Ca O O Ca Si Ca Ca Ca Ca Si Ca O O Ca Si Ca Ca", "substrate_atoms": 192, "positions_from_the_learned_potential_A": [[3.13, 0.92, 6.59], [0.35, 5.81, 7.14], [4.96, 5.24, 7.53], [4.93, 7.51, 7.55], [2.76, 1.95, 7.74], [0.36, 7.99, 7.72], [2.53, 8.72, 7.97], [3.58, 3.39, 7.63], [3.18, 6.13, 8.56], [3.43, 1.19, 9.08], [5.62, 1.94, 8.61], [3.66, 7.71, 8.54], [1.22, 2.35, 8.22], [1.45, 4.76, 8.7], [5.94, 4.15, 9.08], [0.81, 6.86, 9.7], [4.19, 8.21, 9.98], [6.09, 1.83, 10.65], [1.71, 1.26, 10.79], [1.45, 3.86, 10.97], [0.59, 7.22, 11.25], [5.89, 4.04, 11.32], [3.84, 4.97, 11.42], [6.63, 8.68, 11.53], [3.36, 2.42, 11.87], [6.27, 6.15, 11.9], [4.2, 7.12, 11.99], [2.74, 3.92, 12.01], [1.94, 7.29, 12.2], [5.06, 0.92, 12.39], [0.65, 0.38, 12.6], [5.72, 2.97, 13.27], [2.37, 4.36, 13.51], [4.0, 6.96, 14.18], [1.71, 6.41, 14.39], [5.29, 0.04, 14.58], [6.09, 3.41, 14.77], [0.85, 0.22, 14.79], [2.91, 1.18, 14.88], [0.01, 4.91, 14.91], [6.7, 7.56, 15.41], [0.44, 2.36, 15.44], [2.5, 3.32, 15.53], [3.96, 0.13, 15.55], [4.77, 3.5, 15.74], [4.99, 6.06, 15.93], [2.7, 5.52, 16.14], [4.33, 8.11, 16.81], [4.33, 0.57, 17.05], [2.7, 3.16, 17.72], [4.99, 2.62, 17.93], [4.77, 5.18, 18.12], [3.96, 8.55, 18.31], [2.5, 5.36, 18.33], [0.44, 6.33, 18.42], [6.7, 1.12, 18.45], [0.01, 3.77, 18.95], [2.91, 7.5, 18.98], [0.85, 8.47, 19.07], [6.09, 5.27, 19.08], [5.29, 8.64, 19.28], [1.71, 2.27, 19.47], [4.0, 1.73, 19.68], [2.37, 4.32, 20.34], [5.72, 5.71, 20.59], [0.65, 8.31, 21.26], [5.06, 7.76, 21.47], [1.94, 1.39, 21.66], [2.75, 4.77, 21.82], [4.19, 1.57, 21.85], [6.26, 2.49, 22.16], [3.42, 6.24, 22.0], [3.38, 8.9, 22.52], [3.72, 3.71, 22.61], [5.85, 4.67, 22.6], [0.67, 1.43, 22.71], [1.39, 4.9, 22.73], [1.67, 7.4, 22.93], [6.05, 6.88, 23.27], [4.39, 0.47, 23.87], [1.16, 1.81, 24.21], [6.26, 4.53, 24.79], [1.91, 3.96, 24.79], [1.68, 6.46, 25.06], [4.14, 1.01, 25.36], [5.95, 6.7, 25.36], [3.98, 7.8, 25.74], [3.6, 2.54, 25.46], [3.85, 5.24, 25.91], [6.52, 8.77, 26.16], [1.04, 1.04, 26.37], [2.95, 6.6, 26.09], [5.52, 1.12, 26.25], [5.38, 3.5, 26.49], [0.95, 3.23, 26.61], [2.34, 6.69, 27.56], [6.48, 9.86, 6.59], [3.7, 14.74, 7.14], [1.61, 14.17, 7.53], [1.58, 16.45, 7.55], [6.11, 10.89, 7.74], [3.71, 16.93, 7.72], [5.88, 17.66, 7.97], [0.23, 12.32, 7.63], [6.53, 15.07, 8.56], [0.08, 10.12, 9.08], [2.27, 10.87, 8.61], [0.31, 16.64, 8.54], [4.58, 11.28, 8.22], [4.8, 13.7, 8.7], [2.59, 13.08, 9.08], [4.16, 15.8, 9.7], [0.84, 17.15, 9.98], [2.74, 10.77, 10.65], [5.07, 10.2, 10.79], [4.8, 12.8, 10.97], [3.94, 16.16, 11.25], [2.54, 12.97, 11.32], [0.49, 13.9, 11.42], [3.28, 17.62, 11.53], [0.01, 11.36, 11.87], [2.91, 15.09, 11.9], [0.85, 16.05, 11.99], [6.09, 12.86, 12.01], [5.29, 16.23, 12.2], [1.71, 9.86, 12.39], [4.0, 9.31, 12.6], [2.37, 11.91, 13.27], [5.72, 13.3, 13.51], [0.65, 15.89, 14.18], [5.06, 15.35, 14.39], [1.94, 8.98, 14.58], [2.74, 12.34, 14.77], [4.2, 9.15, 14.79], [6.27, 10.12, 14.88], [3.36, 13.85, 14.91], [3.34, 16.5, 15.41], [3.79, 11.29, 15.44], [5.86, 12.26, 15.53], [0.61, 9.07, 15.55], [1.41, 12.44, 15.74], [1.64, 15.0, 15.93], [6.06, 14.46, 16.14], [0.98, 17.05, 16.81], [0.98, 9.51, 17.05], [6.06, 12.1, 17.72], [1.64, 11.56, 17.93], [1.41, 14.12, 18.12], [0.61, 17.49, 18.31], [5.86, 14.3, 18.33], [3.79, 15.26, 18.42], [3.34, 10.05, 18.45], [3.36, 12.71, 18.95], [6.27, 16.44, 18.98], [4.2, 17.4, 19.07], [2.74, 14.21, 19.08], [1.94, 17.58, 19.28], [5.06, 11.21, 19.47], [0.65, 10.66, 19.68], [5.72, 13.26, 20.34], [2.37, 14.65, 20.59], [4.0, 17.24, 21.26], [1.71, 16.7, 21.47], [5.29, 10.33, 21.66], [6.06, 13.65, 21.85], [0.85, 10.51, 21.85], [2.9, 11.47, 22.15], [0.05, 15.12, 22.02], [0.07, 17.8, 22.57], [0.37, 12.62, 22.62], [2.43, 13.65, 22.65], [4.0, 10.39, 22.69], [4.7, 13.73, 22.77], [5.05, 16.34, 22.89], [2.71, 15.85, 23.32], [1.02, 9.41, 23.88], [4.42, 10.77, 24.22], [2.7, 13.57, 24.99], [5.03, 12.88, 24.94], [5.11, 15.35, 24.89], [0.77, 9.86, 25.4], [2.8, 15.76, 25.45], [0.52, 16.52, 26.2], [0.02, 11.31, 25.55], [6.57, 13.91, 26.43], [3.05, 0.05, 26.12], [4.47, 9.94, 26.32], [5.99, 15.45, 26.28], [2.13, 10.07, 26.31], [1.74, 12.36, 26.64], [4.01, 12.03, 26.85], [4.67, 15.66, 27.27], [5.79, 13.35, 51.01], [0.94, 17.81, 51.0], [0.07, 11.15, 49.49], [3.5, 15.62, 49.95], [3.75, 13.37, 49.88], [2.99, 17.84, 49.86], [3.21, 11.17, 49.95], [6.66, 15.62, 49.48], [5.04, 9.02, 48.2], [4.97, 13.25, 47.95], [1.75, 17.73, 47.93], [1.67, 13.49, 48.16], [3.34, 11.13, 46.39], [6.45, 15.61, 46.38], [0.01, 13.38, 46.36], [6.69, 17.85, 46.36], [0.25, 11.14, 46.37], [3.36, 15.59, 46.37], [5.0, 9.07, 44.76], [5.0, 13.21, 44.75], [1.65, 17.67, 44.7], [1.65, 13.55, 44.71], [0.02, 11.14, 43.07], [3.62, 15.61, 43.06], [3.35, 13.37, 43.06], [3.35, 17.84, 43.06], [3.08, 11.14, 43.06], [6.68, 15.61, 43.05], [5.05, 9.08, 41.41], [5.05, 13.2, 41.41], [1.7, 17.67, 41.36], [1.7, 13.54, 41.36], [3.33, 11.14, 39.72], [6.43, 15.61, 39.72], [6.7, 13.37, 39.71], [0.0, 17.84, 39.71], [0.27, 11.14, 39.7], [3.37, 15.61, 39.7], [5.0, 9.07, 38.06], [5.0, 13.21, 38.06], [1.65, 17.67, 38.01], [1.65, 13.55, 38.01], [0.02, 11.14, 36.37], [3.62, 15.61, 36.36], [3.35, 13.37, 36.36], [3.35, 17.84, 36.36], [3.08, 11.14, 36.36], [6.68, 15.61, 36.35], [5.05, 9.08, 34.71], [5.05, 13.2, 34.71], [1.7, 17.67, 34.66], [1.7, 13.54, 34.66], [3.35, 11.12, 33.02], [6.6, 15.6, 33.07], [6.69, 13.35, 33.07], [6.7, 17.86, 33.07], [0.24, 11.13, 32.94], [3.35, 15.61, 33.15], [5.14, 9.01, 31.14], [4.86, 13.42, 31.53], [1.53, 17.74, 31.14], [1.54, 13.44, 31.12], [0.1, 11.12, 29.55], [3.17, 15.6, 29.38], [3.45, 13.4, 29.73], [3.45, 17.81, 29.71], [3.25, 11.13, 29.68], [6.64, 15.6, 30.02], [1.2, 8.61, 28.26], [5.33, 13.37, 28.38], [5.79, 4.41, 51.01], [0.94, 8.87, 51.0], [0.07, 2.21, 49.49], [3.5, 6.69, 49.95], [3.75, 4.43, 49.88], [2.99, 8.9, 49.86], [3.21, 2.23, 49.95], [6.66, 6.68, 49.48], [5.04, 0.09, 48.2], [4.97, 4.31, 47.95], [1.75, 8.79, 47.93], [1.67, 4.55, 48.16], [3.34, 2.19, 46.39], [6.45, 6.68, 46.38], [0.01, 4.44, 46.36], [6.69, 8.91, 46.36], [0.25, 2.2, 46.37], [3.36, 6.66, 46.37], [5.0, 0.13, 44.76], [5.0, 4.27, 44.75], [1.65, 8.73, 44.7], [1.65, 4.61, 44.71], [0.02, 2.2, 43.07], [3.62, 6.67, 43.06], [3.35, 4.44, 43.06], [3.35, 8.9, 43.06], [3.08, 2.2, 43.06], [6.68, 6.67, 43.05], [5.05, 0.14, 41.41], [5.05, 4.26, 41.41], [1.7, 8.74, 41.36], [1.7, 4.6, 41.36], [3.33, 2.2, 39.72], [6.43, 6.67, 39.72], [6.7, 4.44, 39.71], [0.0, 8.9, 39.71], [0.27, 2.2, 39.7], [3.37, 6.67, 39.7], [5.0, 0.13, 38.06], [5.0, 4.27, 38.06], [1.65, 8.73, 38.01], [1.65, 4.61, 38.01], [0.02, 2.2, 36.37], [3.62, 6.67, 36.36], [3.35, 4.44, 36.36], [3.35, 8.9, 36.36], [3.08, 2.2, 36.36], [6.68, 6.67, 36.35], [5.05, 0.14, 34.71], [5.05, 4.26, 34.71], [1.7, 8.74, 34.66], [1.7, 4.6, 34.66], [3.33, 2.22, 33.03], [6.38, 6.68, 33.06], [0.01, 4.43, 33.06], [0.02, 8.92, 33.05], [0.22, 2.2, 32.93], [3.4, 6.68, 33.19], [4.87, 17.8, 31.52], [5.14, 4.33, 31.13], [1.82, 8.67, 31.44], [1.84, 4.72, 31.53], [6.66, 2.14, 29.63], [3.8, 6.67, 29.33], [3.2, 4.46, 29.71], [3.23, 8.88, 29.62], [3.17, 2.19, 29.77], [6.66, 6.66, 30.07], [5.27, 17.71, 28.36], [1.32, 4.69, 28.4]], "relaxed_positions_A": [[3.13, 0.92, 6.59], [0.35, 5.81, 7.14], [4.96, 5.24, 7.53], [4.93, 7.51, 7.55], [2.76, 1.95, 7.74], [0.36, 7.99, 7.72], [2.53, 8.72, 7.97], [3.58, 3.39, 7.63], [3.18, 6.13, 8.56], [3.43, 1.19, 9.08], [5.62, 1.94, 8.61], [3.66, 7.71, 8.54], [1.22, 2.35, 8.22], [1.45, 4.76, 8.7], [5.94, 4.15, 9.08], [0.81, 6.86, 9.7], [4.19, 8.21, 9.98], [6.09, 1.83, 10.65], [1.71, 1.26, 10.79], [1.45, 3.86, 10.97], [0.59, 7.22, 11.25], [5.89, 4.04, 11.32], [3.84, 4.97, 11.42], [6.63, 8.68, 11.53], [3.36, 2.42, 11.87], [6.27, 6.15, 11.9], [4.2, 7.12, 11.99], [2.74, 3.92, 12.01], [1.94, 7.29, 12.2], [5.06, 0.92, 12.39], [0.65, 0.38, 12.6], [5.72, 2.97, 13.27], [2.37, 4.36, 13.51], [4.0, 6.96, 14.18], [1.71, 6.41, 14.39], [5.29, 0.04, 14.58], [6.09, 3.41, 14.77], [0.85, 0.22, 14.79], [2.91, 1.18, 14.88], [0.01, 4.91, 14.91], [6.7, 7.56, 15.41], [0.44, 2.36, 15.44], [2.5, 3.32, 15.53], [3.96, 0.13, 15.55], [4.77, 3.5, 15.74], [4.99, 6.06, 15.93], [2.7, 5.52, 16.14], [4.33, 8.11, 16.81], [4.33, 0.57, 17.05], [2.7, 3.16, 17.72], [4.99, 2.62, 17.93], [4.77, 5.18, 18.12], [3.96, 8.55, 18.31], [2.5, 5.36, 18.33], [0.44, 6.33, 18.42], [6.7, 1.12, 18.45], [0.01, 3.77, 18.95], [2.91, 7.5, 18.98], [0.85, 8.47, 19.07], [6.09, 5.27, 19.08], [5.29, 8.64, 19.28], [1.71, 2.27, 19.47], [4.0, 1.73, 19.68], [2.37, 4.32, 20.34], [5.72, 5.71, 20.59], [0.65, 8.31, 21.26], [5.06, 7.76, 21.47], [1.94, 1.39, 21.66], [2.74, 4.77, 21.83], [4.19, 1.57, 21.88], [6.26, 2.51, 22.11], [3.41, 6.25, 21.99], [3.36, 8.9, 22.48], [3.72, 3.71, 22.6], [5.84, 4.69, 22.66], [0.66, 1.45, 22.7], [1.38, 4.9, 22.73], [1.67, 7.41, 22.96], [6.05, 6.89, 23.26], [4.36, 0.5, 23.86], [1.14, 1.85, 24.19], [6.22, 4.56, 24.81], [1.91, 3.96, 24.8], [1.65, 6.48, 25.07], [4.12, 1.03, 25.36], [5.95, 6.71, 25.41], [3.96, 7.8, 25.68], [3.58, 2.55, 25.49], [3.78, 5.21, 25.88], [6.49, 8.82, 26.12], [1.02, 1.06, 26.43], [2.93, 6.6, 26.09], [5.51, 1.14, 26.23], [5.35, 3.52, 26.57], [0.93, 3.25, 26.57], [2.37, 6.72, 27.57], [6.48, 9.86, 6.59], [3.7, 14.74, 7.14], [1.61, 14.17, 7.53], [1.58, 16.45, 7.55], [6.11, 10.89, 7.74], [3.71, 16.93, 7.72], [5.88, 17.66, 7.97], [0.23, 12.32, 7.63], [6.53, 15.07, 8.56], [0.08, 10.12, 9.08], [2.27, 10.87, 8.61], [0.31, 16.64, 8.54], [4.58, 11.28, 8.22], [4.8, 13.7, 8.7], [2.59, 13.08, 9.08], [4.16, 15.8, 9.7], [0.84, 17.15, 9.98], [2.74, 10.77, 10.65], [5.07, 10.2, 10.79], [4.8, 12.8, 10.97], [3.94, 16.16, 11.25], [2.54, 12.97, 11.32], [0.49, 13.9, 11.42], [3.28, 17.62, 11.53], [0.01, 11.36, 11.87], [2.91, 15.09, 11.9], [0.85, 16.05, 11.99], [6.09, 12.86, 12.01], [5.29, 16.23, 12.2], [1.71, 9.86, 12.39], [4.0, 9.31, 12.6], [2.37, 11.91, 13.27], [5.72, 13.3, 13.51], [0.65, 15.89, 14.18], [5.06, 15.35, 14.39], [1.94, 8.98, 14.58], [2.74, 12.34, 14.77], [4.2, 9.15, 14.79], [6.27, 10.12, 14.88], [3.36, 13.85, 14.91], [3.34, 16.5, 15.41], [3.79, 11.29, 15.44], [5.86, 12.26, 15.53], [0.61, 9.07, 15.55], [1.41, 12.44, 15.74], [1.64, 15.0, 15.93], [6.06, 14.46, 16.14], [0.98, 17.05, 16.81], [0.98, 9.51, 17.05], [6.06, 12.1, 17.72], [1.64, 11.56, 17.93], [1.41, 14.12, 18.12], [0.61, 17.49, 18.31], [5.86, 14.3, 18.33], [3.79, 15.26, 18.42], [3.34, 10.05, 18.45], [3.36, 12.71, 18.95], [6.27, 16.44, 18.98], [4.2, 17.4, 19.07], [2.74, 14.21, 19.08], [1.94, 17.58, 19.28], [5.06, 11.21, 19.47], [0.65, 10.66, 19.68], [5.72, 13.26, 20.34], [2.37, 14.65, 20.59], [4.0, 17.24, 21.26], [1.71, 16.7, 21.47], [5.29, 10.33, 21.66], [6.05, 13.66, 21.86], [0.85, 10.51, 21.88], [2.9, 11.48, 22.12], [0.03, 15.14, 22.0], [0.04, 17.82, 22.53], [0.38, 12.62, 22.58], [2.42, 13.67, 22.72], [3.99, 10.4, 22.68], [4.68, 13.74, 22.75], [5.03, 16.35, 22.94], [2.68, 15.86, 23.31], [1.04, 9.44, 23.87], [4.41, 10.76, 24.21], [2.67, 13.57, 24.96], [5.0, 12.87, 24.95], [5.05, 15.34, 24.88], [0.77, 9.91, 25.38], [2.74, 15.75, 25.52], [0.46, 16.55, 26.11], [0.06, 11.37, 25.49], [6.52, 13.91, 26.37], [3.04, 0.05, 26.1], [4.44, 9.93, 26.36], [5.95, 15.46, 26.26], [2.12, 10.08, 26.31], [1.72, 12.41, 26.7], [4.0, 12.05, 26.8], [4.62, 15.65, 27.24], [5.77, 13.29, 50.96], [0.92, 17.75, 50.94], [0.05, 11.09, 49.43], [3.48, 15.57, 49.89], [3.73, 13.31, 49.83], [2.97, 17.78, 49.8], [3.19, 11.11, 49.9], [6.63, 15.56, 49.43], [5.02, 8.97, 48.15], [4.95, 13.19, 47.9], [1.73, 17.67, 47.88], [1.65, 13.44, 48.11], [3.32, 11.07, 46.34], [6.43, 15.56, 46.33], [-0.01, 13.32, 46.31], [6.67, 17.79, 46.31], [0.23, 11.09, 46.32], [3.34, 15.54, 46.32], [4.98, 9.02, 44.71], [4.98, 13.15, 44.7], [1.63, 17.61, 44.65], [1.63, 13.49, 44.66], [-0.0, 11.08, 43.02], [3.6, 15.55, 43.0], [3.33, 13.32, 43.01], [3.33, 17.79, 43.01], [3.06, 11.08, 43.01], [6.66, 15.55, 43.0], [5.03, 9.02, 41.36], [5.03, 13.14, 41.35], [1.68, 17.62, 41.31], [1.68, 13.48, 41.31], [3.31, 11.08, 39.67], [6.41, 15.55, 39.66], [6.68, 13.32, 39.66], [-0.02, 17.79, 39.66], [0.25, 11.08, 39.65], [3.35, 15.55, 39.65], [4.98, 9.02, 38.01], [4.98, 13.15, 38.01], [1.63, 17.61, 37.96], [1.63, 13.49, 37.96], [-0.0, 11.08, 36.32], [3.6, 15.55, 36.31], [3.33, 13.32, 36.31], [3.33, 17.79, 36.31], [3.06, 11.08, 36.31], [6.66, 15.55, 36.3], [5.03, 9.02, 34.66], [5.03, 13.14, 34.66], [1.68, 17.62, 34.61], [1.68, 13.48, 34.61], [3.33, 11.07, 32.94], [6.57, 15.55, 33.04], [6.69, 13.3, 33.0], [6.69, 17.8, 32.99], [0.2, 11.08, 32.91], [3.35, 15.56, 33.05], [5.11, 8.99, 31.07], [4.87, 13.38, 31.47], [1.55, 17.67, 31.13], [1.56, 13.42, 31.14], [0.1, 11.11, 29.54], [3.15, 15.55, 29.37], [3.45, 13.35, 29.69], [3.46, 17.76, 29.68], [3.22, 11.11, 29.71], [6.65, 15.55, 29.93], [1.2, 8.65, 28.21], [5.32, 13.34, 28.35], [5.77, 4.35, 50.96], [0.92, 8.82, 50.94], [0.05, 2.15, 49.43], [3.48, 6.63, 49.89], [3.73, 4.37, 49.83], [2.97, 8.84, 49.8], [3.19, 2.17, 49.9], [6.63, 6.62, 49.43], [5.02, 0.03, 48.15], [4.95, 4.26, 47.9], [1.73, 8.73, 47.88], [1.65, 4.5, 48.11], [3.32, 2.14, 46.34], [6.43, 6.62, 46.33], [-0.01, 4.38, 46.31], [6.67, 8.85, 46.31], [0.23, 2.15, 46.32], [3.34, 6.6, 46.32], [4.98, 0.08, 44.71], [4.98, 4.21, 44.7], [1.63, 8.68, 44.65], [1.63, 4.55, 44.66], [-0.0, 2.15, 43.02], [3.6, 6.61, 43.0], [3.33, 4.38, 43.01], [3.33, 8.85, 43.01], [3.06, 2.15, 43.01], [6.66, 6.61, 43.0], [5.03, 0.08, 41.36], [5.03, 4.21, 41.35], [1.68, 8.68, 41.31], [1.68, 4.55, 41.31], [3.31, 2.15, 39.67], [6.41, 6.61, 39.66], [6.68, 4.38, 39.66], [-0.02, 8.85, 39.66], [0.25, 2.15, 39.65], [3.35, 6.61, 39.65], [4.98, 0.08, 38.01], [4.98, 4.21, 38.01], [1.63, 8.68, 37.96], [1.63, 4.55, 37.96], [-0.0, 2.15, 36.32], [3.6, 6.61, 36.31], [3.33, 4.38, 36.31], [3.33, 8.85, 36.31], [3.06, 2.15, 36.31], [6.66, 6.61, 36.3], [5.03, 0.08, 34.66], [5.03, 4.21, 34.66], [1.68, 8.68, 34.61], [1.68, 4.55, 34.61], [3.31, 2.16, 32.95], [6.36, 6.62, 32.97], [-0.01, 4.38, 32.96], [-0.01, 8.85, 32.94], [0.19, 2.14, 32.92], [3.36, 6.63, 33.04], [4.88, 17.74, 31.46], [5.12, 4.25, 31.07], [1.79, 8.68, 31.39], [1.81, 4.6, 31.47], [6.68, 2.1, 29.51], [3.67, 6.65, 29.43], [3.21, 4.39, 29.67], [3.19, 8.88, 29.57], [3.18, 2.12, 29.76], [6.59, 6.59, 29.84], [5.25, 17.67, 28.32], [1.39, 4.62, 28.35]], "largest_force_eV_per_A": 0.078}, "notes_on_the_results": {"warnings": ["The slab of Y₂SiO₅ carries a field, by which its levels are put 0.25 eV lower at the interface than in its middle. The values are less sure for that.", "Alone, the slab of Ca₃SiO has states deep in its gap, as a face that isn't fully reconstructed does. Its bare levels, the dipole and the work may therefore be far from a real surface's, and so may the line-up where the crystals hardly bond.", "The joined cell has rearranged, moving an atom of O in Y₂SiO₅ by 1.2 Å and an atom of Ca in Ca₃SiO by 3.1 Å, and another search could end elsewhere.", "Alone, the slab of Ca₃SiO has rearranged, moving an atom of Ca by 2.7 Å, much as in the joined cell. Its bare levels are that slab's, and the work is measured against it."]}, "run_times": ["structure search with the learned potential PET-MAD and D3 (332 atoms): 2,459 s on 16 vCPUs (AMD EPYC).", "r²SCAN+rVV10 potentials and edges of a bulk crystal in our DFT code, 2 runs (20 to 32 atoms): 6 to 22 s each on 16 vCPUs (AMD EPYC, Intel Xeon).", "HSE06 band edges of a bulk crystal in our DFT code, 2 runs (20 to 32 atoms): 7 to 9 s each on 60 vCPUs (AMD EPYC).", "r²SCAN+rVV10 relaxation of a slab in our DFT code, 5 runs (332 atoms): 6,893 to 19,047 s each on 60 vCPUs (AMD EPYC, Intel Xeon).", "r²SCAN+rVV10 single point of a slab in our DFT code, 2 runs (332 atoms): 2,633 to 5,717 s each on 60 vCPUs (Intel Xeon).", "r²SCAN+rVV10 relaxation of a slab in our DFT code (192 atoms): 556 s on 16 vCPUs (Intel Xeon).", "r²SCAN+rVV10 single point of a slab in our DFT code (192 atoms): 248 s on 16 vCPUs (Intel Xeon).", "r²SCAN+rVV10 relaxation of a slab in our DFT code, 3 runs (140 atoms): 1,558 to 2,892 s each on 16 vCPUs (Intel Xeon).", "r²SCAN+rVV10 single point of a slab in our DFT code, 3 runs (140 atoms): 708 to 1,173 s each on 16 vCPUs (Intel Xeon).", "r²SCAN+rVV10 relaxation of a slab in our DFT code (332 atoms): 4,064 s on 60 vCPUs (Intel Xeon).", "r²SCAN+rVV10 single point of a slab in our DFT code (332 atoms): 535 s on 60 vCPUs (Intel Xeon)."]}